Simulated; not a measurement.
{"formula": "Ra2NiSb2", "space_group": "C2/m", "property": "plasma frequency and Fermi velocity", "method": {"name": "r²SCAN+rVV10", "program": "The DFT code and BoltzTraP2 26.3.1", "known_error": "In our tests on 28 metals, its plasma frequencies missed the measured ones by 13% in the median and were mostly too high, most of all in the magnets Fe and FeSn, at 1.7 and 2.6 times the measured."}, "notes": ["BoltzTraP2 interpolated the bands from 482 irreducible k-points. The sums over the Fermi surface are at 300 K, without spin–orbit coupling. The plasma frequency is Drude's, unscreened. All electrons are taken to have one mean free path λ, which isn't calculated. Correlations that make electrons heavier are left out.", "The remaining notes are on the crystal's structure and ground state.", "Nearly all the compounds of Ra from which the hull is built are copies of like elements' compounds, so a missing competing phase is likelier than usual."], "structure": {"cell": {"a": 12.963, "b": 4.474, "c": 12.41, "beta": 107.49}, "sites": [["Ra", "4i", 0.0875, 0, 0.4004], ["Ra", "4i", 0.3105, 0, 0.8687], ["Ni", "4i", 0.4285, 0, 0.1831], ["Sb", "4i", 0.0439, 0, 0.8982], ["Sb", "4i", 0.352, 0, 0.3449]], "relaxed_in": "r²SCAN+rVV10", "starting_structure": "a guess, made by putting other elements into a known structure and scaling its cell"}, "values": {"plasma_frequency_eV": 1.89, "rms_fermi_velocity_1e5_m_per_s": 2.59, "resistivity_times_mean_free_path_1e-16_ohm_m2": 41.1, "lowest_plasma_frequency_eV": 0.75, "highest_plasma_frequency_eV": 2.91, "resistivity_times_mean_free_path_along_best_axis_1e-16_ohm_m2": 20.9, "resistivity_times_mean_free_path_along_worst_axis_1e-16_ohm_m2": 152}, "ground_state": {"method": "r²SCAN+rVV10", "program": "dft", "energy_above_hull_meV_per_atom": 110, "magnetic_order": "none"}, "notes_on_the_results": {"notes": ["The plasma frequency is 2.91 eV along b, 1.33 at 3° from [10−1] and 0.75 along [101], with a root mean square of 1.89. On their own k-mesh, these sums have 0.70 states per eV and atom at the Fermi level.", "The resistivity times λ is 20.9 × 10⁻¹⁶ Ω m² along b, 53.8 at 2° from [10−1] and 152 at 5° from [101], with a harmonic mean of 41.1."]}, "run_times": {"this_property": ["r²SCAN+rVV10 single point with band energies, 5 runs (10 atoms, 150 k-points): from 40 s (bands at 64 k-points) to 2.0 min (bands at 482 k-points) on 16 vCPUs (Intel Xeon), summing to 6.6 min.", "BoltzTraP2, band interpolation and Boltzmann transport, 3 runs (10 atoms, 6 bands): from 3 s (184 irreducible k-points) to 5 s (482 irreducible k-points) on 4 vCPUs (Intel Xeon), summing to 12 s.", "Together these used 1.8 vCPU-hours."]}}